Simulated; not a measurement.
{"material": "Fm-3m Pt(111) on P-3m1 TiS₂(0001)", "family": "metals on semiconductors and insulators", "design": {"substrate": "TiS2", "film": "Pt", "fit": 1}, "method": "One abrupt interface between two stoichiometric slabs in vacuum, at 0 K, with the film strained to the substrate. Indices are on the axes of each space group's standard setting. Each crystal was relaxed beforehand in r²SCAN+rVV10 in VASP. The learned potential PET-MAD ranked its faces and endings, and with D3 chose the arrangement, and but for magnetic metals and some other magnets set the film's thinning and inner displacements and each slab's far face, which DFT holds as they are. r²SCAN+rVV10 in our DFT code (PAW, 480 eV, dipole correction) relaxed up to 6 Å on each side of the interface, and the same atoms of each slab alone, for up to three pairs of endings. The values are those of the pair with the highest work of separation less the cost of its two cuts, which is the potential's less what the bare slabs gain in DFT. Band edges are those of the unstrained bulk crystals in HSE06, plus any spin–orbit shift from r²SCAN in VASP, lined up by the atoms' potentials in each slab's middle, and followed to the interface along any field there.", "check_against_measurements": {"summary": "The barriers were compared with published measurements on 249 pairs, whatever face was measured and with a pair's two barriers related by its measured gap, and were 0.45 eV off for electrons and 0.53 for holes (root mean square), with the largest misses on wide gaps. Their differences between two substrates under one metal beat predicting none, though for electrons only narrowly without the gaps of over 5 eV, but those between two metals on one substrate didn't: they were 0.44 eV off against 0.38, though 70% of those measured at 0.2 eV or more had the right sign. The works were compared with those of 62 pairs, mostly from liquid drops on ceramics or glass and then raised by 28% (the median by which the solid metals' calculated surface energies exceed their liquids' measured surface tensions), and were 0.76 J/m² too high on average, most of all on nitrides, SiC and diamond, and their differences were worse than predicting none (1.04 against 0.54 J/m²). The dipole is unchecked. Where two metals' barriers were calculated to differ by 0.65 eV or more, the measured difference was typically a third of that, so a ranking of metals is the calculation's, and may not hold in real contacts. The 25 electron barriers that were calculated at 0.6 eV or less, with 1.5 eV or more for holes, were 0.5 eV too low on average. About a fifth of the library was added after this comparison: most of its magnets, ordered alloys and semimetals, every crystal of over 24 atoms, and those with Pr, Nd or a noble gas. Eleven electron barriers with those metals, seven of them Cr's, were then 0.77 eV off, or 0.43 without Cr on BN, which was 2.2 eV too low. Three more were stopped unfinished.", "properties": {"electron barrier": {"bar": "missed, with an error in a change of substrate of 0.63 eV, against a bar of 0.40 and 1.31 for predicting no change", "least_change_taken_as_resolved": "0.65 eV"}, "hole barrier": {"bar": "missed, with an error in a change of substrate of 0.80 eV, against a bar of 0.40 and 1.71 for predicting no change", "least_change_taken_as_resolved": "0.8 eV"}}, "failed": {"a barrier's change between two metals on one substrate": "an error of 0.44 eV, against a bar of 0.40 and 0.38 for predicting no change", "work of separation": "an error in a change of 1.04 J/m², against a bar of 0.45 and 0.54 for predicting no change"}}, "known_limit": "Against measurements of liquid metals on crystals with a gap, this method's works of separation did worse than predicting no change. They are those of ideal, clean faces, and can be many times the measured ones, above all on diamond, SiC and nitrides.", "warnings": ["Nothing tests how far the two crystals would react in time, or whether this interface could be grown. Other faces, endings or oxygen contents can give very different values."], "caution": "Some of these results are doubtful; see the notes after them.", "substrate": {"formula": "TiS2", "space_group": "P-3m1", "lattice_lengths_A": [3.412, 3.412, 5.724], "face": "(0001)", "cells_in_the_ending": 1, "outer_planes_before_relaxing": "S, Ti at 1.4 Å, S at 2.8 Å", "on_the_relaxed_bare_face": "each element's outermost atom lies at a depth of 0.0 Å for S and 1.4 Å for Ti", "hse06_gap_eV": 0.61, "r2scan_rvv10_gap_without_spin_orbit_coupling_eV": 0.12, "spin_orbit_coupling_included": false, "bare_ionisation_energy_eV": 6.28, "bare_electron_affinity_eV": 5.67}, "film": {"formula": "Pt", "space_group": "Fm-3m", "lattice_lengths_A": [3.935, 3.935, 3.935], "face": "(111)", "cells_in_the_ending": 1, "outer_planes_before_relaxing": "Pt, Pt at 2.3 Å", "note": "The lattice lengths are the unstrained crystal's, and the bare levels the strained film's.", "bare_work_function_eV": 5.79}, "fit": "13 cells of Pt(111) on 9 of TiS₂(0001), with [4-1-3] along [11-20], in 90.7 Å² and 186 atoms; the film is strained by +2.0% and +2.0% in the plane and −2.5% along its normal", "values": {"electron_barrier_eV": 0.28, "hole_barrier_eV": 0.34, "work_of_separation_J_per_m2": 1.55, "shortest_distance_across_A": 2.27, "interface_dipole_eV": -0.16}, "standard_errors": {"electron_barrier_eV": 0.2, "hole_barrier_eV": 0.2, "interface_dipole_eV": 0.2}, "definitions": {"electron_barrier_eV": "The substrate's conduction edge less the Fermi level.", "hole_barrier_eV": "The Fermi level less the substrate's valence edge.", "work_of_separation_J_per_m2": "The energy to part the interface into two relaxed slabs, with the film still strained.", "shortest_distance_across_A": "The shortest distance between an atom of the substrate and one of the film.", "interface_dipole_eV": "How far joining raises the film's levels against the substrate's, from where a common vacuum level puts them.", "standard_errors": "Rough allowances for tied endings, a field in a slab, charge in r²SCAN's bands or a semimetal's gap on the k-mesh. They aren't statistical, and leave out the method's own error."}, "search": ["the learned potential PET-MAD, with D3's dispersion, relaxed 32 placings, and has a work of separation of 1.73 J/m² for this one", "TiS₂ ends, before relaxing and in one cell of its face, in S, Ti at 1.4 Å, S at 2.8 Å"], "other_endings": [], "bonding": "shortest distance across 2.27 Å (Pt–S, the film's atom first); contacts within 1.17 times their covalent radii and 0.7 Å of both atoms' shortest: Pt–S 13.2 per nm² at 2.27–2.55 Å", "structure": {"cell_A": [[10.237, 0.0, 0.0], [-5.118, 8.865, 0.0], [0.0, 0.0, 48.0]], "symbols": "S Ti S S Ti S S Ti S S Ti S S Ti S S Ti S S Ti S S Ti S S Ti S S Ti S S Ti S S Ti S S Ti S S Ti S S Ti S S Ti S S Ti S S Ti S S Ti S S Ti S S Ti S S Ti S S Ti S S Ti S S Ti S S Ti S S Ti S S Ti S S Ti S S Ti S S Ti S S Ti S S Ti S S Ti S S Ti S S Ti S Pt Pt Pt Pt Pt Pt Pt Pt Pt Pt Pt Pt Pt Pt Pt Pt Pt Pt Pt Pt Pt Pt Pt Pt Pt Pt Pt Pt Pt Pt Pt Pt Pt Pt Pt Pt Pt Pt Pt Pt Pt Pt Pt Pt Pt Pt Pt Pt Pt Pt Pt Pt Pt Pt Pt Pt Pt Pt Pt Pt Pt Pt Pt Pt Pt Pt Pt Pt Pt Pt Pt Pt Pt Pt Pt Pt Pt Pt", "substrate_atoms": 108, "positions_from_the_learned_potential_A": [[1.7, 0.98, 7.39], [5.11, 8.85, 8.8], [-0.0, 1.97, 10.2], [1.71, 0.98, 13.11], [0.0, 0.0, 14.52], [-0.0, 1.97, 15.93], [1.71, 0.98, 18.84], [0.0, 0.0, 20.24], [-0.0, 1.97, 21.65], [1.71, 0.99, 24.4], [5.12, 8.83, 25.74], [0.08, 1.87, 27.26], [-0.0, 3.93, 7.39], [8.53, 2.94, 8.8], [-1.71, 4.92, 10.2], [-0.0, 3.94, 13.11], [8.53, 2.96, 14.52], [-1.71, 4.93, 15.93], [-0.0, 3.94, 18.84], [8.53, 2.96, 20.24], [-1.71, 4.93, 21.65], [-0.12, 3.98, 24.55], [8.5, 2.98, 26.15], [-1.66, 5.02, 27.56], [-1.71, 6.89, 7.39], [6.82, 5.9, 8.8], [-3.41, 7.88, 10.2], [-1.71, 6.9, 13.11], [6.82, 5.91, 14.52], [-3.41, 7.88, 15.93], [-1.71, 6.9, 18.84], [6.82, 5.91, 20.24], [-3.41, 7.88, 21.65], [-1.77, 6.83, 24.58], [6.83, 5.88, 26.16], [-3.34, 8.01, 27.26], [5.12, 0.98, 7.39], [-1.71, 8.85, 8.8], [3.41, 1.97, 10.2], [5.12, 0.98, 13.11], [3.41, -0.0, 14.52], [3.41, 1.97, 15.93], [5.12, 0.98, 18.84], [3.41, -0.0, 20.24], [3.41, 1.97, 21.65], [5.21, 1.08, 24.55], [3.46, 0.03, 25.74], [3.28, 1.97, 27.26], [3.41, 3.93, 7.39], [1.7, 2.94, 8.8], [1.7, 4.92, 10.2], [3.41, 3.94, 13.11], [1.71, 2.96, 14.52], [1.71, 4.93, 15.93], [3.41, 3.94, 18.84], [1.71, 2.96, 20.24], [1.71, 4.93, 21.65], [3.51, 3.93, 24.58], [1.67, 2.99, 25.74], [1.6, 4.84, 27.33], [1.7, 6.89, 7.39], [-0.0, 5.9, 8.8], [-0.0, 7.88, 10.2], [1.71, 6.9, 13.11], [-0.0, 5.91, 14.52], [-0.0, 7.88, 15.93], [1.71, 6.9, 18.84], [-0.0, 5.91, 20.24], [-0.0, 7.88, 21.65], [1.71, 6.9, 24.59], [-0.02, 5.92, 25.94], [-0.03, 8.03, 27.33], [8.53, 0.98, 7.39], [1.7, 8.85, 8.8], [6.82, 1.97, 10.2], [8.53, 0.98, 13.11], [6.82, -0.0, 14.52], [6.82, 1.97, 15.93], [8.53, 0.98, 18.84], [6.82, -0.0, 20.24], [6.82, 1.97, 21.65], [8.51, 1.09, 24.58], [6.84, 0.03, 25.94], [6.88, 1.9, 27.56], [6.82, 3.93, 7.39], [5.11, 2.94, 8.8], [5.12, 4.92, 10.2], [6.82, 3.94, 13.11], [5.12, 2.96, 14.52], [5.12, 4.93, 15.93], [6.82, 3.94, 18.84], [5.12, 2.96, 20.24], [5.12, 4.93, 21.65], [6.83, 3.95, 24.73], [5.15, 2.98, 26.15], [5.03, 4.93, 27.56], [5.12, 6.89, 7.39], [3.41, 5.9, 8.8], [3.41, 7.88, 10.2], [5.12, 6.9, 13.11], [3.41, 5.91, 14.52], [3.41, 7.88, 15.93], [5.12, 6.9, 18.84], [3.41, 5.91, 20.24], [3.41, 7.88, 21.65], [5.15, 6.78, 24.56], [3.43, 5.9, 25.94], [3.55, 7.85, 27.33], [3.29, 6.45, 40.61], [4.86, 5.99, 38.38], [1.71, 6.9, 36.19], [3.3, 6.48, 34.01], [4.88, 6.06, 31.79], [4.35, 7.71, 29.53], [0.53, 5.77, 40.61], [2.11, 5.31, 38.38], [-1.04, 6.22, 36.19], [0.55, 5.74, 34.01], [2.2, 5.28, 31.84], [1.71, 6.9, 29.76], [2.5, 3.72, 40.61], [4.08, 3.27, 38.38], [0.93, 4.17, 36.19], [2.54, 3.71, 34.0], [4.13, 3.23, 31.76], [3.73, 4.9, 29.6], [-2.23, 5.09, 40.61], [-0.65, 4.63, 38.38], [6.44, 5.54, 36.19], [-2.22, 5.07, 33.99], [-0.6, 4.58, 31.79], [-1.03, 6.15, 29.6], [-0.26, 3.04, 40.61], [1.32, 2.58, 38.38], [-1.83, 3.49, 36.19], [-0.24, 3.03, 33.99], [1.39, 2.58, 31.75], [1.09, 4.21, 29.53], [1.71, 0.99, 40.61], [3.29, 0.54, 38.38], [0.14, 1.45, 36.19], [1.71, 0.99, 34.0], [3.25, 0.49, 31.75], [2.95, 2.05, 29.5], [5.25, 4.4, 40.61], [6.83, 3.95, 38.38], [3.68, 4.86, 36.19], [5.27, 4.41, 33.99], [6.83, 3.95, 31.75], [6.38, 5.59, 29.48], [7.22, 2.36, 40.61], [8.8, 1.9, 38.38], [5.65, 2.81, 36.19], [7.21, 2.36, 33.99], [8.8, 1.97, 31.76], [-1.76, 3.52, 29.49], [9.19, 0.31, 40.61], [-4.59, 8.72, 38.38], [7.62, 0.76, 36.19], [9.18, 0.35, 34.0], [-4.62, 8.78, 31.75], [0.17, 1.53, 29.5], [6.04, 7.13, 40.61], [-2.62, 6.68, 38.38], [4.47, 7.58, 36.19], [6.04, 7.15, 33.99], [-2.68, 6.65, 31.76], [-3.11, 8.25, 29.5], [4.47, 1.68, 40.61], [6.04, 1.22, 38.38], [2.9, 2.13, 36.19], [4.45, 1.66, 33.99], [5.97, 1.2, 31.79], [5.63, 2.73, 29.48], [1.32, 8.5, 40.61], [2.89, 8.04, 38.38], [4.86, 0.08, 36.19], [1.28, 8.49, 34.01], [2.87, 8.14, 31.84], [7.55, 0.79, 29.6], [-1.44, 7.81, 40.61], [0.14, 7.36, 38.38], [-3.01, 8.27, 36.19], [-1.46, 7.79, 34.0], [0.06, 7.29, 31.84], [-0.31, 8.78, 29.53]], "relaxed_positions_A": [[1.7, 0.98, 7.39], [5.11, 8.85, 8.8], [-0.0, 1.97, 10.2], [1.71, 0.98, 13.11], [0.0, 0.0, 14.52], [0.0, 1.97, 15.93], [1.71, 0.98, 18.84], [0.0, 0.0, 20.24], [0.0, 1.97, 21.65], [1.7, 0.99, 24.42], [5.12, 8.84, 25.77], [0.04, 1.89, 27.28], [-0.0, 3.93, 7.39], [8.53, 2.94, 8.8], [-1.71, 4.92, 10.2], [0.0, 3.94, 13.11], [8.53, 2.96, 14.52], [-1.71, 4.93, 15.93], [0.0, 3.94, 18.84], [8.53, 2.96, 20.24], [-1.71, 4.93, 21.65], [-0.09, 3.98, 24.55], [8.49, 2.98, 26.07], [-1.68, 5.0, 27.52], [-1.71, 6.89, 7.39], [6.82, 5.9, 8.8], [-3.41, 7.88, 10.2], [-1.71, 6.9, 13.11], [6.82, 5.91, 14.52], [-3.41, 7.88, 15.93], [-1.71, 6.9, 18.84], [6.82, 5.91, 20.24], [-3.41, 7.88, 21.65], [-1.75, 6.85, 24.56], [6.84, 5.88, 26.07], [-3.36, 7.98, 27.28], [5.12, 0.98, 7.39], [-1.71, 8.85, 8.8], [3.41, 1.97, 10.2], [5.12, 0.98, 13.11], [3.41, 0.0, 14.52], [3.41, 1.97, 15.93], [5.12, 0.98, 18.84], [3.41, 0.0, 20.24], [3.41, 1.97, 21.65], [5.18, 1.05, 24.56], [3.44, 0.02, 25.79], [3.31, 1.98, 27.27], [3.41, 3.93, 7.39], [1.7, 2.94, 8.8], [1.7, 4.92, 10.2], [3.41, 3.94, 13.11], [1.71, 2.96, 14.52], [1.71, 4.93, 15.93], [3.41, 3.94, 18.84], [1.71, 2.96, 20.24], [1.71, 4.93, 21.65], [3.47, 3.94, 24.57], [1.66, 2.97, 25.78], [1.61, 4.85, 27.35], [1.7, 6.89, 7.39], [-0.0, 5.9, 8.8], [-0.0, 7.88, 10.2], [1.71, 6.9, 13.11], [0.0, 5.91, 14.52], [0.0, 7.88, 15.93], [1.71, 6.9, 18.84], [0.0, 5.91, 20.24], [0.0, 7.88, 21.65], [1.7, 6.9, 24.6], [-0.04, 5.92, 25.94], [-0.03, 8.01, 27.35], [8.53, 0.98, 7.39], [1.7, 8.85, 8.8], [6.82, 1.97, 10.2], [8.53, 0.98, 13.11], [6.82, 0.0, 14.52], [6.82, 1.97, 15.93], [8.53, 0.98, 18.84], [6.82, 0.0, 20.24], [6.82, 1.97, 21.65], [8.5, 1.06, 24.57], [6.84, 0.02, 25.94], [6.86, 1.92, 27.52], [6.82, 3.93, 7.39], [5.11, 2.94, 8.8], [5.12, 4.92, 10.2], [6.82, 3.94, 13.11], [5.12, 2.96, 14.52], [5.12, 4.93, 15.93], [6.82, 3.94, 18.84], [5.12, 2.96, 20.24], [5.12, 4.93, 21.65], [6.82, 3.95, 24.65], [5.16, 2.98, 26.06], [5.04, 4.92, 27.52], [5.12, 6.89, 7.39], [3.41, 5.9, 8.8], [3.41, 7.88, 10.2], [5.12, 6.9, 13.11], [3.41, 5.91, 14.52], [3.41, 7.88, 15.93], [5.12, 6.9, 18.84], [3.41, 5.91, 20.24], [3.41, 7.88, 21.65], [5.13, 6.82, 24.55], [3.42, 5.89, 25.93], [3.53, 7.86, 27.34], [3.31, 6.44, 40.62], [4.89, 5.99, 38.39], [1.74, 6.89, 36.2], [3.31, 6.47, 34.03], [4.86, 6.07, 31.84], [4.31, 7.7, 29.56], [0.55, 5.76, 40.62], [2.13, 5.3, 38.39], [-1.02, 6.21, 36.2], [0.57, 5.74, 34.03], [2.21, 5.29, 31.86], [1.69, 6.92, 29.77], [2.52, 3.71, 40.62], [4.1, 3.26, 38.39], [0.95, 4.17, 36.2], [2.55, 3.7, 34.01], [4.14, 3.22, 31.81], [3.76, 4.9, 29.59], [-2.2, 5.08, 40.62], [-0.63, 4.62, 38.39], [6.46, 5.53, 36.2], [-2.19, 5.07, 34.01], [-0.56, 4.59, 31.83], [-1.09, 6.13, 29.61], [-0.23, 3.03, 40.62], [1.34, 2.58, 38.39], [-1.81, 3.48, 36.2], [-0.2, 3.02, 34.01], [1.4, 2.57, 31.78], [1.09, 4.25, 29.56], [1.73, 0.99, 40.62], [3.31, 0.53, 38.39], [0.16, 1.44, 36.2], [1.73, 0.99, 34.0], [3.26, 0.48, 31.78], [2.96, 2.05, 29.52], [5.28, 4.4, 40.62], [6.85, 3.94, 38.39], [3.71, 4.85, 36.2], [5.28, 4.41, 34.01], [6.85, 3.94, 31.83], [6.39, 5.57, 29.58], [7.25, 2.35, 40.62], [8.82, 1.89, 38.39], [5.67, 2.8, 36.2], [7.23, 2.35, 34.02], [8.82, 1.95, 31.82], [-1.79, 3.5, 29.58], [9.21, 0.3, 40.62], [-4.56, 8.71, 38.39], [7.64, 0.76, 36.2], [9.21, 0.34, 34.02], [-4.62, 8.77, 31.78], [0.16, 1.57, 29.53], [6.06, 7.12, 40.62], [-2.59, 6.67, 38.39], [4.49, 7.58, 36.2], [6.05, 7.16, 34.03], [-2.68, 6.66, 31.82], [-3.17, 8.24, 29.53], [4.49, 1.67, 40.62], [6.07, 1.21, 38.39], [2.92, 2.12, 36.2], [4.46, 1.65, 34.02], [5.99, 1.18, 31.84], [5.64, 2.75, 29.57], [1.34, 8.49, 40.62], [2.92, 8.03, 38.39], [4.89, 0.07, 36.2], [1.3, 8.48, 34.03], [2.86, 8.13, 31.87], [7.54, 0.81, 29.61], [-1.42, 7.81, 40.62], [0.16, 7.35, 38.39], [-2.99, 8.26, 36.2], [-1.45, 7.79, 34.02], [0.06, 7.29, 31.87], [-0.33, 8.76, 29.56]], "largest_force_eV_per_A": 0.026}, "notes_on_the_results": {"warnings": ["The Fermi level has reached r²SCAN's own conduction band, whose carriers hold it back, so the barriers are less sure. The edges are read just behind the relaxed atoms."]}, "run_times": ["structure search with the learned potential PET-MAD and D3 (186 atoms): 244 s on 16 vCPUs (AMD EPYC).", "r²SCAN+rVV10 potentials and edges of a bulk crystal in our DFT code (3 atoms): 9 s on 16 vCPUs (Intel Xeon).", "HSE06 band edges of a bulk crystal in our DFT code (3 atoms): 12 s on 16 vCPUs (Intel Xeon).", "r²SCAN+rVV10 relaxation of a slab in our DFT code, 3 runs (78 to 186 atoms): 33 to 899 s each on 16 vCPUs (AMD EPYC, Intel Xeon).", "r²SCAN+rVV10 single point of a slab in our DFT code (186 atoms): 252 s on 60 vCPUs (Intel Xeon).", "r²SCAN+rVV10 single point of a slab in our DFT code, 2 runs (78 to 108 atoms): 53 to 54 s each on 16 vCPUs (AMD EPYC, Intel Xeon)."]}